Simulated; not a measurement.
{"material": "P6₃/mmc BaNiO₃(10-10) on Fd-3m MgAl₂O₄(111)", "family": "junctions of semiconductors and insulators", "design": {"substrate": "MgAl2O4", "film": "BaNiO3", "fit": 1}, "method": "One abrupt interface between two stoichiometric slabs in vacuum, at 0 K, with the film strained to the substrate. Indices are on the axes of each space group's standard setting. Each crystal was relaxed beforehand in r²SCAN+rVV10 in VASP. The learned potential PET-MAD ranked its faces and endings, and with D3 chose the arrangement, and but for magnetic metals and some other magnets set the film's thinning and inner displacements and each slab's far face, which DFT holds as they are. r²SCAN+rVV10 in our DFT code (PAW, 480 eV, dipole correction) relaxed up to 6 Å on each side of the interface, and the same atoms of each slab alone, for up to three pairs of endings. The values are those of the pair with the highest work of separation less the cost of its two cuts, which is the potential's less what the bare slabs gain in DFT. Band edges are those of the unstrained bulk crystals in HSE06, plus any spin–orbit shift from r²SCAN in VASP, lined up by the atoms' potentials in each slab's middle, and followed to the interface along any field there.", "check_against_measurements": {"summary": "The valence offsets were compared with published measurements on 103 pairs, whatever face was measured, and the conduction offsets on 40, many of them derived from measured gaps. They were 0.91 and 0.93 eV off (root mean square). Half of the valence offsets were within 0.38 eV, but 19 missed by over 1 eV, and the worst by 3.9 eV. Sorted afterwards, those with a face that is said to be made neutral by a partly filled plane, or with a warning of a field, did no better than predicting no change, and those with a gap of over 6 eV were about 1.2 eV off. The work and the dipole are unchecked. About a fifth of the library was added after this comparison: most of its magnets, ordered alloys and semimetals, every crystal of over 24 atoms, and those with Pr, Nd or a noble gas.", "properties": {"valence offset": {"bar": "missed, with a mean error in a change of 0.92 eV, against a bar of 0.35 and 1.76 for predicting no change", "least_change_taken_as_resolved": "0.95 eV"}, "conduction offset": {"bar": "missed, with a mean error in a change of 0.70 eV, against a bar of 0.35 and 1.42 for predicting no change", "least_change_taken_as_resolved": "0.95 eV"}}}, "known_limit": "Our DFT code often warns that a k-mesh, which is shifted off Γ, lacks the crystal's symmetry. For 107 bulk crystals with that warning, the HSE06 gaps were within 0.1 eV of VASP's. Its effect on the slabs is untested.", "warnings": ["Nothing tests how far the two crystals would react in time, or whether this interface could be grown. Other faces, endings or oxygen contents can give very different values."], "caution": "Some of these results are doubtful; see the notes after them.", "substrate": {"formula": "MgAl2O4", "space_group": "Fd-3m", "lattice_lengths_A": [8.062, 8.062, 8.062], "face": "(111)", "cells_in_the_ending": 2, "outer_planes_before_relaxing": "Al, Mg₂ at 0.6 Å, O₈ at 1.3 Å, Al₆ at 2.3 Å", "on_the_relaxed_bare_face": "each element's outermost atom lies at a depth of 0.0 Å for Al, 0.3 Å for Mg and 0.6 Å for O", "hse06_gap_eV": 7.27, "r2scan_rvv10_gap_without_spin_orbit_coupling_eV": 6.22, "spin_orbit_coupling_included": false, "bare_ionisation_energy_eV": 5.28, "bare_electron_affinity_eV": -1.99}, "film": {"formula": "BaNiO3", "space_group": "P6_3/mmc", "lattice_lengths_A": [5.616, 5.616, 4.764], "face": "(10-10)", "cells_in_the_ending": 1, "outer_planes_before_relaxing": "BaO, O₂ at 0.9 Å, Ni₂ at 1.6 Å, O₂ at 2.3 Å", "on_the_relaxed_bare_face": "each element's outermost atom lies at a depth of 0.0 Å for O, 0.0 Å for Ba and 1.4 Å for Ni", "note": "The lattice lengths are the unstrained crystal's, and the bare levels the strained film's.", "hse06_gap_eV": 3.2, "r2scan_rvv10_gap_without_spin_orbit_coupling_eV": 1.62, "spin_orbit_coupling_included": true, "bare_ionisation_energy_eV": 5.44, "bare_electron_affinity_eV": 2.24}, "fit": "2 cells of BaNiO₃(10-10) on 2 of MgAl₂O₄(111), with [1-210] along [1-10], in 56.3 Å² and 212 atoms; the film is strained by +3.6% and +1.5% in the plane and −1.0% along its normal", "values": {"valence_offset_eV": -1.03, "conduction_offset_eV": -5.1, "work_of_separation_J_per_m2": 2.32, "shortest_distance_across_A": 1.83, "interface_dipole_eV": -0.87, "alignment": "staggered (type II), with the lower conduction edge in BaNiO₃ and the higher valence edge in MgAl₂O₄"}, "standard_errors": {}, "definitions": {"valence_offset_eV": "The film's valence edge less the substrate's.", "conduction_offset_eV": "The film's conduction edge less the substrate's.", "work_of_separation_J_per_m2": "The energy to part the interface into two relaxed slabs, with the film still strained.", "shortest_distance_across_A": "The shortest distance between an atom of the substrate and one of the film.", "interface_dipole_eV": "How far joining raises the film's levels against the substrate's, from where a common vacuum level puts them."}, "search": ["the learned potential PET-MAD, with D3's dispersion, relaxed 32 placings, and has a work of separation of 2.48 J/m² for this one", "MgAl₂O₄(111) is made neutral by a partly filled outer plane, and ends, before relaxing and in 2 cells of its face, in Al, Mg₂ at 0.6 Å, O₈ at 1.3 Å, Al₆ at 2.3 Å", "BaNiO₃ ends, before relaxing and in one cell of its face, in BaO, O₂ at 0.9 Å, Ni₂ at 1.6 Å, O₂ at 2.3 Å"], "other_endings": [], "bonding": "shortest distance across 1.83 Å (O–Al, the film's atom first); contacts within 1.17 times their covalent radii and 0.7 Å of both atoms' shortest: O–Al 3.6 per nm² at 1.83–2.01 Å, O–Mg 3.6 per nm² at 2.22–2.28 Å, Ba–O 10.7 per nm² at 2.45–3.06 Å", "structure": {"cell_A": [[-2.85, 4.937, 0.0], [-8.551, -4.937, 0.0], [0.0, 0.0, 56.0]], "symbols": "Al Mg Mg O O O O O O O O Al Al Al Al Al Al O O O O O O O O Mg Mg Al Al Mg Mg O O O O O O O O Al Al Al Al Al Al O O O O O O O O Mg Mg Al Al Mg Mg O O O O O O O O Al Al Al Al Al Al O O O O O O O O Mg Mg Al Al Mg Mg O O O O O O O O Al Al Al Al Al Al O O O O O O O O Mg Mg Al Ba O O O Ni Ni O O O Ba Ba O O O Ni Ni O O O Ba Ba O O O Ni Ni O O O Ba Ba O O O Ni Ni O O O Ba Ba O O O Ni Ni O O O Ba Ba O O O Ni Ni O O O Ba Ba O O O Ni Ni O O O Ba Ba O O O Ni Ni O O O Ba Ba O O O Ni Ni O O O Ba Ba O O O Ni Ni O O O Ba", "substrate_atoms": 112, "positions_from_the_learned_potential_A": [[-5.71, 3.28, 7.22], [-8.65, 1.59, 7.59], [-2.75, 1.71, 7.67], [-7.18, -2.41, 8.3], [-4.18, -2.41, 8.02], [-8.53, -0.07, 8.3], [-4.41, 2.51, 8.0], [-9.87, -2.41, 8.34], [-2.88, -0.14, 8.0], [-2.87, 4.93, 8.32], [-5.69, 0.01, 8.33], [-4.37, -0.79, 9.3], [-4.16, 4.18, 9.33], [-5.72, 1.55, 9.3], [-9.93, -0.8, 9.2], [-7.17, -0.85, 9.17], [-8.51, -3.26, 9.2], [-2.85, -1.64, 10.09], [-8.52, -1.63, 10.27], [-6.94, 0.78, 10.44], [-7.32, -4.22, 10.42], [-5.65, -1.46, 10.44], [-1.31, 0.7, 10.43], [-4.38, 0.76, 10.37], [-2.9, 3.45, 10.43], [-8.59, 1.62, 11.0], [-2.81, 1.67, 11.05], [-8.54, -4.93, 11.61], [-5.72, -0.01, 11.63], [-5.7, 3.29, 12.12], [-8.55, -1.65, 12.17], [-4.43, -0.73, 12.85], [-1.27, -0.73, 12.85], [-5.7, 1.47, 12.85], [-10.13, -0.73, 12.85], [-6.97, -0.73, 12.85], [-8.55, -3.47, 12.85], [-5.7, -3.29, 12.97], [-2.85, 1.65, 12.97], [-1.43, 0.82, 13.95], [-7.13, -4.11, 13.95], [-2.85, 3.29, 13.95], [-7.13, 0.82, 13.95], [-4.28, 0.82, 13.95], [-5.7, -1.65, 13.95], [-0.0, -0.0, 14.92], [-5.7, -0.0, 14.92], [-4.12, 2.38, 15.05], [-4.43, -2.56, 15.05], [-2.85, 0.18, 15.05], [-6.97, -2.56, 15.05], [-1.58, 2.38, 15.05], [-8.55, 0.18, 15.05], [-2.85, -1.65, 15.69], [-8.55, -1.65, 15.69], [-5.7, -3.29, 16.28], [-2.85, 1.65, 16.28], [-0.0, -0.0, 16.86], [-5.7, -0.0, 16.86], [-1.58, 0.91, 17.5], [-6.97, -4.03, 17.5], [-2.85, 3.11, 17.5], [-7.28, 0.91, 17.5], [-4.12, 0.91, 17.5], [-5.7, -1.82, 17.5], [-2.85, -1.65, 17.63], [-8.55, -1.65, 17.63], [-7.13, -2.47, 18.6], [-4.28, -2.47, 18.6], [-8.55, 0.0, 18.6], [-4.28, 2.47, 18.6], [-1.43, 2.47, 18.6], [-2.85, -0.0, 18.6], [-5.7, -3.29, 19.58], [-2.85, 1.65, 19.58], [-9.82, -0.91, 19.7], [-1.58, -0.91, 19.7], [-8.55, -3.11, 19.7], [-4.12, -0.91, 19.7], [-7.28, -0.91, 19.7], [-5.7, 1.82, 19.7], [-8.55, -4.93, 20.4], [-5.7, 0.0, 20.39], [-2.84, -1.63, 20.95], [-8.55, -1.67, 20.94], [-8.55, 1.63, 21.53], [-2.83, 1.68, 21.56], [-7.26, -2.38, 22.11], [-4.15, -2.35, 22.17], [-8.52, -0.19, 22.11], [-4.45, 2.56, 22.15], [-9.78, -2.39, 22.14], [-2.88, -0.16, 22.13], [-11.36, -0.04, 22.31], [-5.75, 0.05, 22.35], [-4.24, -0.77, 23.23], [-4.2, 4.11, 23.35], [-5.71, 1.72, 23.27], [-9.96, -0.86, 23.28], [-7.18, -0.88, 23.19], [-8.53, -3.32, 23.36], [-2.87, -1.59, 24.22], [-8.51, -1.62, 24.2], [-6.96, 0.89, 24.56], [-9.96, 0.77, 24.25], [-5.72, -1.46, 24.33], [-1.26, 0.7, 24.31], [-4.47, 0.79, 24.4], [-2.83, 3.29, 24.31], [-5.76, -3.18, 25.11], [-2.74, 1.52, 25.07], [-5.8, -0.13, 25.45], [-3.34, 3.77, 48.76], [-1.9, 1.31, 48.78], [-7.68, -3.49, 48.06], [-8.95, -1.3, 48.06], [-9.38, -3.01, 47.39], [-7.25, -1.78, 47.39], [-2.53, 2.39, 46.67], [-1.28, 0.22, 46.67], [-8.32, -2.4, 45.94], [-9.76, 0.06, 45.7], [-1.91, 1.3, 44.12], [-3.34, 3.77, 43.94], [-9.13, -1.01, 43.22], [-7.51, -3.79, 43.22], [-10.82, -0.55, 42.51], [-8.68, 0.68, 42.51], [-1.1, -0.09, 41.8], [-2.72, 2.69, 41.8], [-9.75, 0.07, 41.08], [-8.33, -2.4, 40.91], [-3.34, 3.77, 39.3], [-1.91, 1.3, 39.13], [-7.7, -3.48, 38.41], [-8.94, -1.32, 38.41], [-9.39, -3.02, 37.7], [-7.25, -1.78, 37.7], [-2.53, 2.38, 36.99], [-1.29, 0.22, 36.99], [-8.33, -2.4, 36.27], [-9.75, 0.07, 36.1], [-1.91, 1.3, 34.49], [-3.34, 3.77, 34.32], [-9.13, -1.01, 33.6], [-7.51, -3.79, 33.6], [-10.82, -0.55, 32.89], [-8.68, 0.68, 32.89], [-1.1, -0.09, 32.18], [-2.72, 2.69, 32.18], [-9.75, 0.07, 31.46], [-8.41, -2.44, 31.3], [-3.48, 3.71, 29.79], [-2.4, 1.15, 29.52], [-8.13, -3.66, 28.77], [-9.29, -1.51, 28.68], [-1.25, 1.71, 28.06], [-7.64, -2.06, 27.92], [-2.96, 2.09, 27.24], [-1.71, -0.0, 27.47], [-8.78, -2.71, 26.64], [-10.58, -0.34, 26.41], [-7.62, 1.3, 48.76], [-6.18, -1.16, 48.78], [-3.41, -1.02, 48.06], [-4.67, 1.17, 48.06], [-5.1, -0.54, 47.39], [-2.98, 0.68, 47.39], [-6.8, -0.08, 46.67], [-5.55, -2.25, 46.67], [-4.04, 0.07, 45.94], [-5.48, 2.53, 45.7], [-6.19, -1.17, 44.12], [-7.61, 1.3, 43.94], [-4.85, 1.46, 43.22], [-3.24, -1.32, 43.22], [-6.54, 1.92, 42.51], [-4.4, 3.15, 42.51], [-5.38, -2.56, 41.8], [-6.99, 0.22, 41.8], [-5.48, 2.54, 41.08], [-4.05, 0.07, 40.91], [-7.61, 1.3, 39.3], [-6.19, -1.17, 39.13], [-3.43, -1.01, 38.41], [-4.66, 1.15, 38.41], [-5.12, -0.55, 37.7], [-2.98, 0.68, 37.7], [-6.8, -0.09, 36.99], [-5.57, -2.24, 36.99], [-4.05, 0.07, 36.27], [-5.48, 2.53, 36.1], [-6.19, -1.17, 34.49], [-7.61, 1.3, 34.32], [-4.85, 1.46, 33.6], [-3.24, -1.32, 33.6], [-6.54, 1.92, 32.89], [-4.4, 3.15, 32.89], [-5.38, -2.56, 32.18], [-6.99, 0.22, 32.18], [-5.48, 2.54, 31.46], [-4.22, -0.03, 31.32], [-7.86, 1.1, 29.6], [-6.6, -1.44, 29.37], [-3.81, -1.23, 28.86], [-5.12, 0.85, 28.77], [-5.47, -0.86, 28.05], [-3.39, 0.47, 28.13], [-6.95, -0.35, 27.04], [-5.9, -2.62, 27.21], [-4.44, -0.23, 26.67], [-5.55, 2.69, 26.62]], "relaxed_positions_A": [[-5.71, 3.28, 7.22], [-8.65, 1.59, 7.59], [-2.75, 1.71, 7.67], [-7.18, -2.41, 8.3], [-4.18, -2.41, 8.02], [-8.53, -0.07, 8.3], [-4.41, 2.51, 8.0], [-9.87, -2.41, 8.34], [-2.88, -0.14, 8.0], [-2.87, 4.93, 8.32], [-5.69, 0.01, 8.33], [-4.37, -0.79, 9.3], [-4.16, 4.18, 9.33], [-5.72, 1.55, 9.3], [-9.93, -0.8, 9.2], [-7.17, -0.85, 9.17], [-8.51, -3.26, 9.2], [-2.85, -1.64, 10.09], [-8.52, -1.63, 10.27], [-6.94, 0.78, 10.44], [-7.32, -4.22, 10.42], [-5.65, -1.46, 10.44], [-1.31, 0.7, 10.43], [-4.38, 0.76, 10.37], [-2.9, 3.45, 10.43], [-8.59, 1.62, 11.0], [-2.81, 1.67, 11.05], [-8.54, -4.93, 11.61], [-5.72, -0.01, 11.63], [-5.7, 3.29, 12.12], [-8.55, -1.65, 12.17], [-4.43, -0.73, 12.85], [-1.27, -0.73, 12.85], [-5.7, 1.47, 12.85], [-10.13, -0.73, 12.85], [-6.97, -0.73, 12.85], [-8.55, -3.47, 12.85], [-5.7, -3.29, 12.97], [-2.85, 1.65, 12.97], [-1.43, 0.82, 13.95], [-7.13, -4.11, 13.95], [-2.85, 3.29, 13.95], [-7.13, 0.82, 13.95], [-4.28, 0.82, 13.95], [-5.7, -1.65, 13.95], [0.0, 0.0, 14.92], [-5.7, 0.0, 14.92], [-4.12, 2.38, 15.05], [-4.43, -2.56, 15.05], [-2.85, 0.18, 15.05], [-6.97, -2.56, 15.05], [-1.58, 2.38, 15.05], [-8.55, 0.18, 15.05], [-2.85, -1.65, 15.69], [-8.55, -1.65, 15.69], [-5.7, -3.29, 16.28], [-2.85, 1.65, 16.28], [0.0, 0.0, 16.86], [-5.7, 0.0, 16.86], [-1.58, 0.91, 17.5], [-6.97, -4.03, 17.5], [-2.85, 3.11, 17.5], [-7.28, 0.91, 17.5], [-4.12, 0.91, 17.5], [-5.7, -1.82, 17.5], [-2.85, -1.65, 17.63], [-8.55, -1.65, 17.63], [-7.13, -2.47, 18.6], [-4.28, -2.47, 18.6], [-8.55, 0.0, 18.6], [-4.28, 2.47, 18.6], [-1.43, 2.47, 18.6], [-2.85, 0.0, 18.6], [-5.7, -3.29, 19.58], [-2.85, 1.65, 19.58], [-9.82, -0.91, 19.7], [-1.58, -0.91, 19.7], [-8.55, -3.11, 19.7], [-4.12, -0.91, 19.7], [-7.28, -0.91, 19.7], [-5.7, 1.82, 19.7], [-8.55, -4.93, 20.37], [-5.7, 0.0, 20.37], [-2.84, -1.63, 20.93], [-8.55, -1.67, 20.92], [-8.55, 1.63, 21.51], [-2.84, 1.68, 21.53], [-7.26, -2.39, 22.12], [-4.15, -2.36, 22.18], [-8.52, -0.19, 22.13], [-4.45, 2.56, 22.16], [-9.78, -2.39, 22.15], [-2.87, -0.15, 22.14], [-11.37, -0.04, 22.3], [-5.75, 0.05, 22.36], [-4.24, -0.77, 23.23], [-4.21, 4.12, 23.33], [-5.71, 1.72, 23.27], [-9.96, -0.85, 23.26], [-7.18, -0.9, 23.18], [-8.54, -3.32, 23.35], [-2.88, -1.58, 24.23], [-8.51, -1.62, 24.23], [-6.95, 0.91, 24.62], [-9.96, 0.77, 24.25], [-5.72, -1.46, 24.34], [-1.25, 0.7, 24.33], [-4.47, 0.79, 24.43], [-2.83, 3.3, 24.32], [-5.76, -3.18, 25.1], [-2.74, 1.53, 25.04], [-5.8, -0.13, 25.46], [-3.3, 3.78, 48.72], [-1.86, 1.32, 48.75], [-7.64, -3.48, 48.02], [-8.91, -1.29, 48.02], [-9.34, -3.0, 47.36], [-7.21, -1.77, 47.35], [-2.49, 2.4, 46.63], [-1.24, 0.23, 46.63], [-8.28, -2.38, 45.9], [-9.72, 0.07, 45.67], [-1.87, 1.31, 44.08], [-3.3, 3.78, 43.91], [-9.09, -1.0, 43.19], [-7.47, -3.78, 43.19], [-10.78, -0.54, 42.48], [-8.64, 0.7, 42.48], [-1.06, -0.08, 41.77], [-2.68, 2.71, 41.77], [-9.71, 0.08, 41.05], [-8.29, -2.39, 40.88], [-3.3, 3.78, 39.27], [-1.87, 1.32, 39.09], [-7.66, -3.47, 38.37], [-8.9, -1.31, 38.37], [-9.35, -3.01, 37.66], [-7.21, -1.77, 37.66], [-2.49, 2.39, 36.95], [-1.25, 0.24, 36.95], [-8.29, -2.39, 36.24], [-9.71, 0.08, 36.06], [-1.87, 1.31, 34.45], [-3.3, 3.78, 34.28], [-9.09, -1.0, 33.56], [-7.47, -3.78, 33.56], [-10.78, -0.54, 32.85], [-8.64, 0.7, 32.85], [-1.06, -0.08, 32.14], [-2.68, 2.71, 32.14], [-9.71, 0.08, 31.42], [-8.38, -2.43, 31.25], [-3.46, 3.72, 29.73], [-2.42, 1.14, 29.51], [-8.14, -3.65, 28.75], [-9.28, -1.51, 28.67], [-1.25, 1.72, 28.05], [-7.63, -2.06, 27.92], [-2.96, 2.08, 27.25], [-1.71, -0.0, 27.48], [-8.77, -2.69, 26.64], [-10.61, -0.34, 26.36], [-7.58, 1.31, 48.72], [-6.14, -1.15, 48.75], [-3.37, -1.01, 48.02], [-4.63, 1.18, 48.02], [-5.06, -0.53, 47.36], [-2.94, 0.7, 47.35], [-6.76, -0.06, 46.63], [-5.51, -2.24, 46.63], [-4.0, 0.09, 45.9], [-5.44, 2.54, 45.67], [-6.15, -1.16, 44.08], [-7.57, 1.32, 43.91], [-4.81, 1.47, 43.19], [-3.2, -1.31, 43.19], [-6.5, 1.93, 42.48], [-4.36, 3.17, 42.48], [-5.34, -2.54, 41.77], [-6.95, 0.24, 41.77], [-5.44, 2.55, 41.05], [-4.01, 0.08, 40.88], [-7.57, 1.31, 39.27], [-6.15, -1.15, 39.09], [-3.39, -1.0, 38.37], [-4.62, 1.16, 38.37], [-5.08, -0.54, 37.66], [-2.94, 0.7, 37.66], [-6.76, -0.08, 36.95], [-5.53, -2.23, 36.95], [-4.01, 0.08, 36.24], [-5.44, 2.55, 36.06], [-6.15, -1.16, 34.45], [-7.57, 1.32, 34.28], [-4.81, 1.47, 33.56], [-3.2, -1.31, 33.56], [-6.5, 1.93, 32.85], [-4.36, 3.17, 32.85], [-5.34, -2.54, 32.14], [-6.95, 0.24, 32.14], [-5.44, 2.55, 31.42], [-4.2, -0.03, 31.28], [-7.84, 1.1, 29.54], [-6.6, -1.45, 29.4], [-3.8, -1.23, 28.86], [-5.12, 0.82, 28.77], [-5.47, -0.88, 28.07], [-3.39, 0.46, 28.12], [-6.96, -0.39, 27.08], [-5.91, -2.61, 27.25], [-4.45, -0.25, 26.69], [-5.51, 2.7, 26.58]], "largest_force_eV_per_A": 0.044}, "notes_on_the_results": {"warnings": ["The slab of MgAl₂O₄ carries a field, by which its levels are put 0.12 eV lower at the interface than in its middle. The values are less sure for that.", "Alone, the slab of MgAl₂O₄ has states deep in its gap, as a face that isn't fully reconstructed does. Its bare levels, the dipole and the work may therefore be far from a real surface's, and so may the line-up where the crystals hardly bond.", "In the slab of BaNiO₃, the elements' potentials have shifted from the bulk's by amounts that differ by 0.27 eV, and their mean places its edges."]}, "run_times": ["structure search with the learned potential PET-MAD and D3 (212 atoms): 738 s on 16 vCPUs (AMD EPYC).", "r²SCAN+rVV10 potentials and edges of a bulk crystal in our DFT code, 2 runs (10 to 14 atoms): 4 to 5 s each on 16 vCPUs (AMD EPYC).", "HSE06 band edges of a bulk crystal in our DFT code, 2 runs (10 to 14 atoms): 9 to 11 s each on 16 vCPUs (AMD EPYC, Intel Xeon).", "r²SCAN+rVV10 relaxation of a slab in our DFT code, 3 runs (100 to 212 atoms): 137 to 990 s each on 16 vCPUs (AMD EPYC, Intel Xeon).", "r²SCAN+rVV10 single point of a slab in our DFT code, 3 runs (100 to 212 atoms): 38 to 523 s each on 16 vCPUs (AMD EPYC, Intel Xeon)."]}